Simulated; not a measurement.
{"reaction": "TiCpCl3 + SiF2 → Ti(SiClF2)CpCl2", "what": "Insertion in the gas: SiF2 inserts into the Ti–Cl bond.", "abbreviations": {"Cp": "cyclopentadienyl, C5H5"}, "about": "One reaction of two uncharged molecules in the gas. The first is a precursor for atomic layer or chemical vapour deposition, a fragment of one or the product of its earlier exchanges, and the other a co-reactant, etchant, by-product or radical that it may meet. Such reactions run where doses overlap, and are only analogues of those on a surface. The reaction was listed by rule, so the same pair may react faster in another way, and its molecules may never have been made. Each is taken as a monomer, though some, such as BH3 and many of Al's, dimerise. Formulas show which atoms are joined, and no multiple bonds.", "method": {"program": "PySCF 2.15.1, in Gaussian basis sets with density fitting. Elements beyond Kr have scalar-relativistic core potentials, and lighter ones no relativity.", "search": "The learned potential OrbMol-v2 searched each molecule's shapes, conformers and spins. It sought the path from random guesses with the bonds half made, and by drawing the free molecules together, and followed each saddle down on both sides. Isomers of one complex are taken to interconvert freely.", "structures": "The lowest few forms of each molecule and the lowest path's saddles were relaxed in ωB97X-D3(BJ), in def2-TZVP with def2-SVP on C and H. So were that path's intermediates, and the reactants' complex and the deepest one where the potential binds them by over 34 kJ/mol, in one whole spin. That functional also gave the harmonic vibrations (by finite differences), the dipoles, the Mayer bond orders and the Hirshfeld charges, whose free atoms are spherical, spin-restricted Hartree–Fock ones.", "energies": "Single points on those structures in def2-TZVPD, with no counterpoise correction. ωB97M-V is the main method, and each molecule has the spin that is lowest in it. Open shells are unrestricted, and so is a singlet saddle, pair's complex or molecule with a partly filled d shell, where ωB97X-D3(BJ) finds that lower. Those states were tested for stability only in that functional, from which the others start. The d⁰ molecules of Cr, Ru and Os were tested too, unless a doubt says otherwise, but are taken as open shells only where all four functionals prefer that by 8 kJ/mol or more, since exact exchange favours it. Other singlet molecules are restricted and untested. r²SCAN has no exact exchange, and usually puts barriers too low. Spin–orbit coupling is left out, but for the levels of free O, OH and halogen atoms, which are from separate first-order PBE0 runs in our DFT code.", "thermal_terms": "Ideal gases at 1 bar, of rigid rotors with unscaled harmonic vibrations, each in one conformer. The entropy of modes under about 100 cm⁻¹ is damped by Grimme's formula. All the methods share these terms.", "rates": "Transition-state theory from the free reactants over each saddle, with Eckart's tunnelling. That is in series with their meeting, as hard spheres 5 Å across, and with the products' parting, by detailed balance with such a meeting (or for a single product, with its falling apart at kT/h). They're forward rates, in the limit of high pressure, with any complex in a steady state. An error of 10 kJ/mol changes one eightfold at 300 °C. The shared entropies' error can be tenfold too, and isn't in the spread."}, "known_errors": ["Against measurements on small molecules, ωB97M-V missed three of our five marks. Its reaction enthalpies are off by 7 kJ/mol on average (8%) in 27 cases with no transition metal, which passed, and by 20 (24%) in 14 with one, which missed. Its 16 rates of abstraction are off threefold on average, which passed. Its 12 other rates are off twentyfold, and their changes between like cases by 106%, which missed. The worst are its only two of transition metals: Ti(NMe2)4 with NH3 is ten million times too slow, for no known reason, and Fe(CO)4 with H2, which changes spin, 20,000 times too fast. Its 20 activation energies are off by 7 kJ/mol (42%), which missed. In that order CCSD(T), which lacks that Ti case, is off by 6%, 16%, elevenfold, eightfold and 21%. Four more cases have no calculated rate. Nearly all the rates are of silanes and germanes, and none is of Mo, W, Ru, Rh or Ir, nor of an exchange between centres, a silylation, an addition to an oxo or a transfer of O.", "In 47 random cases with a rate, most of them small, a separate search from other random starts gave one over ten times higher in 1 (2%), by 300,000 times, and over ten times lower in 2.", "DFT refines only the potential's lowest saddle for a stage, unless that fails. "], "molecules": {"TiCpCl3": {"spin": "singlet", "reacting_bonds": ["Ti–Cl 2.21 Å, order 1.14"], "dipole_D": 4.82, "symmetry_number": 1}, "SiF2": {"spin": "singlet", "dipole_D": 1.09, "symmetry_number": 2}, "Ti(SiClF2)CpCl2": {"spin": "singlet", "reacting_bonds": ["Ti–Si 2.49 Å, order 0.89", "Si–Cl 2.05 Å, order 1.15"], "dipole_D": 5.76, "symmetry_number": 1}}, "the_parted_bond_in_the_product": "Ti–Cl 3.82 Å, order 0.04", "reaction_enthalpy_at_298_K_kJ_mol": {"ωB97M-V": -105.7, "PW6B95-D3(BJ)": -107.5, "PBE0-D3(BJ)": -119.9, "r²SCAN-D4": -115.0, "range": "14.2 kJ/mol, 13% of their mean size", "signs": "agree"}, "of_which_zero_point_kJ_mol": 7.3, "reaction_entropy_at_298_K_J_mol_K": -184.7, "ωB97M-V_reaction_free_energy_at_1_bar_kJ_mol": {"100 °C": -35.9, "200 °C": -16.2, "300 °C": 3.5, "400 °C": 23.1}, "paths": [{"whole_spin": "singlet", "tries": 312, "path": "The lowest found. A lower one may exist.", "stages": [{"imaginary_mode_cm-1": "118i", "enthalpy_over_the_free_reactants_at_298_K_kJ_mol": {"ωB97M-V": 2.7, "PW6B95-D3(BJ)": -8.7, "PBE0-D3(BJ)": -9.8, "r²SCAN-D4": -7.6, "range": "12.5 kJ/mol, of values near zero", "signs": "differ"}, "of_which_zero_point_kJ_mol": 3.6, "entropy_at_298_K_J_mol_K": -185.0, "parting": ["Ti–Cl 2.30 Å, order 0.89"], "forming": ["Ti–Si 3.22 Å, order 0.23", "Si–Cl 2.63 Å, order 0.32"], "charge_on_the_first_reactants_atoms_e": 0.14, "structure_Å": "Ti 0.00 0.00 0.00; C -1.71 1.39 0.76; H -2.29 1.96 0.04; C -0.50 1.81 1.37; H 0.02 2.75 1.18; C -0.03 0.76 2.20; H 0.89 0.77 2.78; C -0.95 -0.31 2.10; H -0.84 -1.29 2.57; C -1.98 0.08 1.20; H -2.81 -0.55 0.88; Cl -0.50 -2.06 -0.61; Cl 2.25 0.45 -0.01; Cl -0.41 1.04 -1.91; F 3.02 -0.71 2.78; Si 2.26 -1.60 1.65; F 3.52 -2.27 0.90"}]}], "rates": {"°C": [100, 200, 300, 400], "log10_rate_constant_cm3_per_molecule_and_s": {"ωB97M-V": [-16.5, -16.4, -16.2, -16.1], "PW6B95-D3(BJ)": [-15.0, -15.1, -15.2, -15.2], "PBE0-D3(BJ)": [-14.8, -15.0, -15.1, -15.1], "r²SCAN-D4": [-15.1, -15.2, -15.3, -15.3], "range": [1.7, 1.4, 1.1, 1.0]}, "ωB97M-V_log10_chance_per_collision": [-7.0, -6.9, -6.8, -6.7], "ωB97M-V_limited_at_300_°C_by": "a saddle", "ωB97M-V_tunnelling_factor_at_the_highest_saddle": [1.0, 1.0, 1.0, 1.0]}, "doubts": ["A single product has to lose its energy in collisions, so at a reactor's low pressure the rate can be far lower, or the product may fall apart in another way.", "Some of these results are doubtful; see the notes after them."], "notes_on_the_results": {"doubts": ["Its highest saddle lies below the free reactants in electronic energy, where transition-state theory overstates the rate. No barrier was sought on the way into the complex before it."]}, "run_times": ["search over shapes, conformers and spins, with the learned potential OrbMol-v2, 3 runs (3 to 17 atoms): 10 to 90 s each on 4 vCPUs (AMD EPYC).", "ωB97X-D3(BJ) relaxations and vibrations, and single points in four functionals, in PySCF (14 atoms): 940 s on 8 vCPUs (AMD EPYC).", "ωB97X-D3(BJ) relaxations and vibrations, and single points in four functionals, in PySCF (3 atoms): 40 s on 4 vCPUs (AMD EPYC).", "ωB97X-D3(BJ) relaxations and vibrations, and single points in four functionals, in PySCF (17 atoms): 2,099 s on 16 vCPUs (AMD EPYC).", "search for a reaction's path, with the learned potential OrbMol-v2, 2 runs (17 atoms): 538 to 571 s each on 16 vCPUs (AMD EPYC, Intel Xeon).", "ωB97X-D3(BJ) saddle search and vibrations, and single points in four functionals, in PySCF (17 atoms): 2,119 s on 16 vCPUs (AMD EPYC)."]}